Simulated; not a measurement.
{"material": "Cmcm CaAg(010) on Fm-3m ZrO₂(111)", "family": "metals on semiconductors and insulators", "design": {"substrate": "ZrO2 Fm-3m", "film": "CaAg", "fit": 1}, "method": "One abrupt interface between two stoichiometric slabs in vacuum, at 0 K, with the film strained to the substrate. Indices are on the axes of each space group's standard setting. Each crystal was relaxed beforehand in r²SCAN+rVV10 in VASP. The learned potential PET-MAD ranked its faces and endings, and with D3 chose the arrangement, and but for magnetic metals and some other magnets set the film's thinning and inner displacements and each slab's far face, which DFT holds as they are. r²SCAN+rVV10 in our DFT code (PAW, 480 eV, dipole correction) relaxed up to 6 Å on each side of the interface, and the same atoms of each slab alone, for up to three pairs of endings. The values are those of the pair with the highest work of separation less the cost of its two cuts, which is the potential's less what the bare slabs gain in DFT. Band edges are those of the unstrained bulk crystals in HSE06, plus any spin–orbit shift from r²SCAN in VASP, lined up by the atoms' potentials in each slab's middle, and followed to the interface along any field there.", "check_against_measurements": {"summary": "The barriers were compared with published measurements on 249 pairs, whatever face was measured and with a pair's two barriers related by its measured gap, and were 0.45 eV off for electrons and 0.53 for holes (root mean square), with the largest misses on wide gaps. Their differences between two substrates under one metal beat predicting none, though for electrons only narrowly without the gaps of over 5 eV, but those between two metals on one substrate didn't: they were 0.44 eV off against 0.38, though 70% of those measured at 0.2 eV or more had the right sign. The works were compared with those of 62 pairs, mostly from liquid drops on ceramics or glass and then raised by 28% (the median by which the solid metals' calculated surface energies exceed their liquids' measured surface tensions), and were 0.76 J/m² too high on average, most of all on nitrides, SiC and diamond, and their differences were worse than predicting none (1.04 against 0.54 J/m²). The dipole is unchecked. Where two metals' barriers were calculated to differ by 0.65 eV or more, the measured difference was typically a third of that, so a ranking of metals is the calculation's, and may not hold in real contacts. The 25 electron barriers that were calculated at 0.6 eV or less, with 1.5 eV or more for holes, were 0.5 eV too low on average. About a fifth of the library was added after this comparison: most of its magnets, ordered alloys and semimetals, every crystal of over 24 atoms, and those with Pr, Nd or a noble gas. Eleven electron barriers with those metals, seven of them Cr's, were then 0.77 eV off, or 0.43 without Cr on BN, which was 2.2 eV too low. Three more were stopped unfinished.", "properties": {"electron barrier": {"bar": "missed, with an error in a change of substrate of 0.63 eV, against a bar of 0.40 and 1.31 for predicting no change", "least_change_taken_as_resolved": "0.65 eV"}, "hole barrier": {"bar": "missed, with an error in a change of substrate of 0.80 eV, against a bar of 0.40 and 1.71 for predicting no change", "least_change_taken_as_resolved": "0.8 eV"}}, "failed": {"a barrier's change between two metals on one substrate": "an error of 0.44 eV, against a bar of 0.40 and 0.38 for predicting no change", "work of separation": "an error in a change of 1.04 J/m², against a bar of 0.45 and 0.54 for predicting no change"}}, "known_limit": "Against measurements of liquid metals on crystals with a gap, this method's works of separation did worse than predicting no change. They are those of ideal, clean faces, and can be many times the measured ones, above all on diamond, SiC and nitrides. Our DFT code often warns that a k-mesh, which is shifted off Γ, lacks the crystal's symmetry. For 107 bulk crystals with that warning, the HSE06 gaps were within 0.1 eV of VASP's. Its effect on the slabs is untested.", "warnings": ["Nothing tests how far the two crystals would react in time, or whether this interface could be grown. Other faces, endings or oxygen contents can give very different values."], "caution": "Some of these results are doubtful; see the notes after them.", "substrate": {"formula": "ZrO2", "space_group": "Fm-3m", "lattice_lengths_A": [5.081, 5.081, 5.081], "face": "(111)", "cells_in_the_ending": 1, "outer_planes_before_relaxing": "O, Zr at 0.7 Å, O at 1.5 Å, O at 2.9 Å", "on_the_relaxed_bare_face": "each element's outermost atom lies at a depth of 0.0 Å for O and 0.8 Å for Zr", "hse06_gap_eV": 5.0, "r2scan_rvv10_gap_without_spin_orbit_coupling_eV": 3.89, "spin_orbit_coupling_included": true, "bare_ionisation_energy_eV": 7.88, "bare_electron_affinity_eV": 2.89}, "film": {"formula": "CaAg", "space_group": "Cmcm", "lattice_lengths_A": [3.979, 11.276, 4.695], "face": "(010)", "cells_in_the_ending": 1, "outer_planes_before_relaxing": "Ca, Ag at 0.8 Å, Ag at 2.4 Å", "on_the_relaxed_bare_face": "each element's outermost atom lies at a depth of 0.0 Å for Ca and 0.7 Å for Ag", "note": "The lattice lengths are the unstrained crystal's, and the bare levels the strained film's.", "bare_work_function_eV": 2.64}, "fit": "4 cells of CaAg(010) on 7 of ZrO₂(111), with [201] along [2-31], in 78.2 Å² and 195 atoms; the film is strained by +3.4% and +1.2% in the plane and −2.0% along its normal", "values": {"electron_barrier_eV": 0.27, "hole_barrier_eV": 4.73, "work_of_separation_J_per_m2": 0.87, "shortest_distance_across_A": 2.17, "interface_dipole_eV": -0.51}, "standard_errors": {"electron_barrier_eV": 0.2, "hole_barrier_eV": 0.2, "interface_dipole_eV": 0.2}, "definitions": {"electron_barrier_eV": "The substrate's conduction edge less the Fermi level.", "hole_barrier_eV": "The Fermi level less the substrate's valence edge.", "work_of_separation_J_per_m2": "The energy to part the interface into two relaxed slabs, with the film still strained.", "shortest_distance_across_A": "The shortest distance between an atom of the substrate and one of the film.", "interface_dipole_eV": "How far joining raises the film's levels against the substrate's, from where a common vacuum level puts them.", "standard_errors": "Rough allowances for tied endings, a field in a slab, charge in r²SCAN's bands or a semimetal's gap on the k-mesh. They aren't statistical, and leave out the method's own error."}, "search": ["the learned potential PET-MAD, with D3's dispersion, relaxed 32 placings, and has a work of separation of 1.33 J/m² for this one", "ZrO₂ ends, before relaxing and in one cell of its face, in O, Zr at 0.7 Å, O at 1.5 Å, O at 2.9 Å", "CaAg ends, before relaxing and in one cell of its face, in Ca, Ag at 0.8 Å, Ag at 2.4 Å"], "other_endings": [], "bonding": "shortest distance across 2.17 Å (Ca–O, the film's atom first); contacts within 1.17 times their covalent radii and 0.7 Å of both atoms' shortest: Ca–O 7.7 per nm² at 2.17–2.64 Å, Ag–Zr 1.3 per nm² at 3.25 Å", "structure": {"cell_A": [[-1.796, 9.334, 0.0], [-7.185, -6.223, 0.0], [0.0, 0.0, 50.4]], "symbols": "O Zr O O Zr O O Zr O O Zr O O Zr O O Zr O O Zr O O Zr O O Zr O O Zr O O Zr O O Zr O O Zr O O Zr O O Zr O O Zr O O Zr O O Zr O O Zr O O Zr O O Zr O O Zr O O Zr O O Zr O O Zr O O Zr O O Zr O O Zr O O Zr O O Zr O O Zr O O Zr O O Zr O O Zr O O Zr O O Zr O O Zr O O Zr O O Zr O O Zr O O Zr O O Zr O O Zr O O Zr O O Zr O O Zr O O Zr O O Zr O O Zr O Ca Ag Ag Ca Ca Ag Ag Ca Ca Ag Ag Ca Ca Ag Ag Ca Ca Ag Ag Ca Ca Ag Ag Ca Ca Ag Ag Ca Ca Ag Ag Ca Ca Ag Ag Ca Ca Ag Ag Ca Ca Ag Ag Ca Ca Ag Ag Ca", "substrate_atoms": 147, "positions_from_the_learned_potential_A": [[-5.39, -1.04, 7.39], [-5.39, -3.12, 8.18], [-3.59, -2.08, 8.92], [-5.39, -3.11, 10.33], [-3.6, -2.08, 11.08], [-5.39, -1.04, 11.8], [-3.59, -2.07, 13.27], [-5.39, -1.04, 14.01], [-5.39, -3.11, 14.74], [-5.39, -1.04, 16.21], [-5.39, -3.11, 16.94], [-3.59, -2.07, 17.67], [-5.39, -3.11, 19.14], [-3.59, -2.07, 19.87], [-5.39, -1.04, 20.61], [-3.59, -2.05, 22.08], [-5.38, -1.03, 22.79], [-5.28, -3.07, 23.64], [-5.49, -1.02, 25.25], [-5.41, -3.09, 25.78], [-3.45, -1.95, 26.7], [-7.18, 2.07, 7.39], [-7.19, -0.01, 8.18], [-5.39, 1.04, 8.92], [-7.18, -0.0, 10.33], [-5.39, 1.03, 11.08], [-7.18, 2.07, 11.8], [-5.39, 1.04, 13.27], [-7.19, 2.07, 14.01], [-7.19, 0.0, 14.74], [-7.19, 2.07, 16.21], [-7.19, 0.0, 16.94], [-5.39, 1.04, 17.67], [-7.19, 0.0, 19.14], [-5.39, 1.04, 19.87], [-7.19, 2.07, 20.61], [-5.35, 1.04, 22.12], [-7.18, 2.08, 22.7], [-7.14, 0.12, 23.63], [-7.25, 2.07, 25.54], [-7.37, -0.08, 25.74], [-5.04, 1.16, 26.81], [-3.59, 2.07, 7.39], [-3.59, -0.01, 8.18], [-1.79, 1.04, 8.92], [-3.59, -0.0, 10.33], [-1.8, 1.03, 11.08], [-3.59, 2.07, 11.8], [-1.8, 1.04, 13.27], [-3.59, 2.07, 14.01], [-3.59, 0.0, 14.74], [-3.59, 2.07, 16.21], [-3.59, 0.0, 16.94], [-1.8, 1.04, 17.67], [-3.59, 0.0, 19.14], [-1.8, 1.04, 19.87], [-3.59, 2.07, 20.61], [-1.8, 0.99, 22.16], [-3.58, 2.06, 22.74], [-3.59, -0.1, 23.69], [-3.64, 2.08, 24.92], [-3.55, 0.0, 25.77], [-1.79, 1.09, 26.45], [-5.39, 5.19, 7.39], [-5.39, 3.1, 8.18], [-3.59, 4.15, 8.92], [-5.39, 3.11, 10.33], [-3.6, 4.15, 11.08], [-5.39, 5.18, 11.8], [-3.59, 4.15, 13.27], [-5.39, 5.19, 14.01], [-5.39, 3.11, 14.74], [-5.39, 5.19, 16.21], [-5.39, 3.11, 16.94], [-3.59, 4.15, 17.67], [-5.39, 3.11, 19.14], [-3.59, 4.15, 19.87], [-5.39, 5.19, 20.61], [-3.62, 4.12, 22.13], [-5.42, 5.2, 22.72], [-5.52, 3.12, 23.66], [-5.48, 5.12, 25.35], [-5.26, 3.02, 25.74], [-3.43, 4.06, 26.6], [-7.18, -4.15, 7.39], [-1.8, 9.33, 8.18], [-7.18, 4.15, 8.92], [-8.98, 3.11, 10.33], [-7.19, 4.15, 11.08], [-7.18, -4.15, 11.8], [-7.19, 4.15, 13.27], [-7.19, -4.15, 14.01], [-0.0, 0.0, 14.74], [-7.19, -4.15, 16.21], [-0.0, 0.0, 16.94], [-7.19, 4.15, 17.67], [-0.0, 0.0, 19.14], [-7.19, 4.15, 19.87], [-7.19, -4.15, 20.61], [-7.19, 4.18, 22.07], [-7.18, -4.15, 22.73], [-8.87, 3.14, 23.59], [-7.14, -4.06, 24.91], [-7.18, -6.0, 25.66], [-5.84, -4.85, 26.88], [-1.79, 5.19, 7.39], [-1.8, 3.1, 8.18], [-7.18, -2.08, 8.92], [-1.8, 3.11, 10.33], [-7.19, -2.08, 11.08], [-1.8, 5.18, 11.8], [-7.19, -2.07, 13.27], [-1.8, 5.19, 14.01], [-1.8, 3.11, 14.74], [-1.8, 5.19, 16.21], [-1.8, 3.11, 16.94], [-7.19, -2.07, 17.67], [-1.8, 3.11, 19.14], [-7.19, -2.07, 19.87], [-1.8, 5.19, 20.61], [-7.16, -2.04, 22.17], [-1.82, 5.18, 22.74], [-1.8, 3.09, 23.5], [-1.8, 5.19, 24.86], [-1.82, 3.09, 25.6], [-7.48, -2.08, 26.69], [-1.79, -1.04, 7.39], [-3.59, 6.21, 8.18], [-1.79, 7.26, 8.92], [-3.59, 6.22, 10.33], [-1.8, 7.26, 11.08], [-1.8, -1.04, 11.8], [-1.8, 7.26, 13.27], [-1.8, -1.04, 14.01], [-3.59, 6.22, 14.74], [-1.8, -1.04, 16.21], [-3.59, 6.22, 16.94], [-1.8, 7.26, 17.67], [-3.59, 6.22, 19.14], [-1.8, 7.26, 19.87], [-1.8, -1.04, 20.61], [-1.83, 7.24, 22.15], [-1.81, -1.08, 22.8], [-3.72, 6.18, 23.62], [-1.59, -1.1, 25.1], [-3.6, 6.17, 25.74], [-1.95, 6.56, 26.94], [-0.96, -0.1, 43.01], [-7.7, -3.2, 42.27], [-2.31, 1.46, 40.7], [-6.35, -4.76, 39.95], [-2.31, 1.46, 37.57], [-6.35, -4.76, 36.81], [-3.66, 3.02, 35.21], [-7.7, -3.21, 34.45], [-0.97, -0.09, 32.07], [-0.61, 3.1, 31.25], [-2.31, 1.43, 29.76], [-1.83, 4.79, 28.54], [-4.55, -3.21, 43.01], [-4.1, -0.09, 42.27], [-5.9, -1.65, 40.7], [-2.76, -1.65, 39.95], [-5.9, -1.65, 37.57], [-2.76, -1.65, 36.81], [-7.25, -0.09, 35.21], [-4.11, -0.1, 34.45], [-4.55, -3.24, 32.08], [-4.1, -0.13, 31.35], [-5.93, -1.66, 29.79], [-5.42, 1.35, 29.03], [-7.25, -0.1, 43.01], [-6.8, 3.02, 42.27], [-8.6, 1.46, 40.7], [-5.46, 1.46, 39.95], [-8.6, 1.46, 37.57], [-5.46, 1.46, 36.81], [-0.97, -0.09, 35.21], [-6.8, 3.02, 34.45], [-7.28, -0.09, 32.08], [-6.76, 3.0, 31.35], [-8.63, 1.55, 29.79], [-6.27, -4.73, 29.05], [-3.66, 3.01, 43.01], [-3.21, 6.13, 42.27], [-5.0, 4.57, 40.7], [-1.86, 4.57, 39.95], [-5.01, 4.57, 37.57], [-1.86, 4.57, 36.81], [-4.56, -3.2, 35.21], [-3.21, 6.13, 34.45], [-3.64, 3.01, 32.06], [-3.17, 6.08, 31.25], [-4.95, 4.5, 29.74], [-2.91, -1.77, 28.97]], "relaxed_positions_A": [[-5.39, -1.04, 7.39], [-5.39, -3.12, 8.18], [-3.59, -2.08, 8.92], [-5.39, -3.11, 10.33], [-3.6, -2.08, 11.08], [-5.39, -1.04, 11.8], [-3.59, -2.07, 13.27], [-5.39, -1.04, 14.01], [-5.39, -3.11, 14.74], [-5.39, -1.04, 16.21], [-5.39, -3.11, 16.94], [-3.59, -2.07, 17.67], [-5.39, -3.11, 19.14], [-3.59, -2.07, 19.87], [-5.39, -1.04, 20.61], [-3.53, -2.02, 22.05], [-5.41, -1.06, 22.88], [-5.33, -3.09, 23.35], [-5.52, -1.15, 25.25], [-5.4, -2.99, 26.38], [-3.38, -1.88, 26.72], [-7.18, 2.07, 7.39], [-7.19, -0.01, 8.18], [-5.39, 1.04, 8.92], [-7.18, -0.0, 10.33], [-5.39, 1.03, 11.08], [-7.18, 2.07, 11.8], [-5.39, 1.04, 13.27], [-7.19, 2.07, 14.01], [-7.19, 0.0, 14.74], [-7.19, 2.07, 16.21], [-7.19, 0.0, 16.94], [-5.39, 1.04, 17.67], [-7.19, 0.0, 19.14], [-5.39, 1.04, 19.87], [-7.19, 2.07, 20.61], [-5.34, 1.07, 22.09], [-7.17, 2.08, 22.8], [-7.08, 0.12, 23.64], [-7.27, 2.08, 25.44], [-7.34, -0.07, 25.82], [-5.08, 1.13, 26.74], [-3.59, 2.07, 7.39], [-3.59, -0.01, 8.18], [-1.79, 1.04, 8.92], [-3.59, -0.0, 10.33], [-1.8, 1.03, 11.08], [-3.59, 2.07, 11.8], [-1.8, 1.04, 13.27], [-3.59, 2.07, 14.01], [-3.59, 0.0, 14.74], [-3.59, 2.07, 16.21], [-3.59, 0.0, 16.94], [-1.8, 1.04, 17.67], [-3.59, 0.0, 19.14], [-1.8, 1.04, 19.87], [-3.59, 2.07, 20.61], [-1.86, 0.96, 22.13], [-3.57, 2.05, 22.77], [-3.63, -0.11, 23.71], [-3.67, 2.12, 24.88], [-3.59, 0.03, 25.79], [-1.84, 1.1, 26.35], [-5.39, 5.19, 7.39], [-5.39, 3.1, 8.18], [-3.59, 4.15, 8.92], [-5.39, 3.11, 10.33], [-3.6, 4.15, 11.08], [-5.39, 5.18, 11.8], [-3.59, 4.15, 13.27], [-5.39, 5.19, 14.01], [-5.39, 3.11, 14.74], [-5.39, 5.19, 16.21], [-5.39, 3.11, 16.94], [-3.59, 4.15, 17.67], [-5.39, 3.11, 19.14], [-3.59, 4.15, 19.87], [-5.39, 5.19, 20.61], [-3.6, 4.11, 22.09], [-5.46, 5.21, 22.75], [-5.55, 3.2, 23.67], [-5.59, 5.18, 25.48], [-5.25, 3.1, 25.79], [-3.43, 4.07, 26.53], [-7.18, -4.15, 7.39], [-1.8, 9.33, 8.18], [-7.18, 4.15, 8.92], [-8.98, 3.11, 10.33], [-7.19, 4.15, 11.08], [-7.18, -4.15, 11.8], [-7.19, 4.15, 13.27], [-7.19, -4.15, 14.01], [0.0, 0.0, 14.74], [-7.19, -4.15, 16.21], [0.0, 0.0, 16.94], [-7.19, 4.15, 17.67], [0.0, 0.0, 19.14], [-7.19, 4.15, 19.87], [-7.19, -4.15, 20.61], [-7.18, 4.12, 22.0], [-7.09, -4.11, 22.81], [-8.87, 3.19, 23.55], [-7.07, -4.0, 24.94], [-7.17, -5.96, 25.67], [-5.97, -4.96, 26.98], [-1.79, 5.19, 7.39], [-1.8, 3.1, 8.18], [-7.18, -2.08, 8.92], [-1.8, 3.11, 10.33], [-7.19, -2.08, 11.08], [-1.8, 5.18, 11.8], [-7.19, -2.07, 13.27], [-1.8, 5.19, 14.01], [-1.8, 3.11, 14.74], [-1.8, 5.19, 16.21], [-1.8, 3.11, 16.94], [-7.19, -2.07, 17.67], [-1.8, 3.11, 19.14], [-7.19, -2.07, 19.87], [-1.8, 5.19, 20.61], [-7.22, -1.99, 22.11], [-1.83, 5.17, 22.77], [-1.78, 3.07, 23.48], [-1.76, 5.21, 24.84], [-1.79, 3.09, 25.57], [-7.57, -2.12, 26.73], [-1.79, -1.04, 7.39], [-3.59, 6.21, 8.18], [-1.79, 7.26, 8.92], [-3.59, 6.22, 10.33], [-1.8, 7.26, 11.08], [-1.8, -1.04, 11.8], [-1.8, 7.26, 13.27], [-1.8, -1.04, 14.01], [-3.59, 6.22, 14.74], [-1.8, -1.04, 16.21], [-3.59, 6.22, 16.94], [-1.8, 7.26, 17.67], [-3.59, 6.22, 19.14], [-1.8, 7.26, 19.87], [-1.8, -1.04, 20.61], [-1.84, 7.23, 22.16], [-1.81, -1.07, 22.86], [-3.77, 6.11, 23.64], [-1.55, -1.14, 25.02], [-3.62, 6.17, 25.76], [-1.98, 6.54, 26.93], [-0.93, -0.21, 42.97], [-7.66, -3.31, 42.23], [-2.27, 1.35, 40.66], [-6.32, -4.87, 39.91], [-2.28, 1.35, 37.53], [-6.32, -4.87, 36.77], [-3.63, 2.91, 35.17], [-7.67, -3.32, 34.41], [-0.96, -0.22, 32.04], [-0.57, 3.04, 31.16], [-2.29, 1.34, 29.7], [-1.81, 4.71, 28.51], [-4.52, -3.32, 42.97], [-4.07, -0.2, 42.23], [-5.87, -1.76, 40.66], [-2.73, -1.76, 39.91], [-5.87, -1.76, 37.53], [-2.73, -1.76, 36.77], [-7.22, -0.2, 35.17], [-4.07, -0.21, 34.41], [-4.53, -3.31, 31.99], [-4.1, -0.23, 31.27], [-5.82, -1.88, 29.41], [-5.41, 1.24, 28.95], [-7.21, -0.21, 42.97], [-6.76, 2.91, 42.23], [-8.56, 1.35, 40.66], [-5.42, 1.35, 39.91], [-8.56, 1.35, 37.53], [-5.42, 1.35, 36.77], [-0.93, -0.2, 35.17], [-6.77, 2.91, 34.41], [-7.2, -0.25, 31.98], [-6.68, 2.84, 31.32], [-8.56, 1.38, 29.73], [-6.27, -4.94, 29.13], [-3.62, 2.9, 42.97], [-3.17, 6.02, 42.23], [-4.97, 4.46, 40.66], [-1.83, 4.46, 39.91], [-4.97, 4.46, 37.53], [-1.83, 4.46, 36.77], [-4.52, -3.31, 35.17], [-3.18, 6.02, 34.41], [-3.61, 2.93, 31.99], [-3.14, 5.95, 31.2], [-4.96, 4.41, 29.59], [-2.8, -1.79, 28.95]], "largest_force_eV_per_A": 0.04}, "notes_on_the_results": {"warnings": ["The Fermi level has reached r²SCAN's own conduction band, whose carriers hold it back, so the barriers are less sure. The edges are read just behind the relaxed atoms."]}, "run_times": ["structure search with the learned potential PET-MAD and D3 (195 atoms): 436 s on 16 vCPUs (AMD EPYC).", "r²SCAN+rVV10 potentials and edges of a bulk crystal in our DFT code (3 atoms): 3 s on 16 vCPUs (AMD EPYC).", "HSE06 band edges of a bulk crystal in our DFT code (3 atoms): 7 s on 16 vCPUs (Intel Xeon).", "r²SCAN+rVV10 relaxation of a slab in our DFT code, 3 runs (48 to 195 atoms): 25 to 1,519 s each on 16 vCPUs (AMD EPYC, Intel Xeon).", "r²SCAN+rVV10 single point of a slab in our DFT code (195 atoms): 449 s on 60 vCPUs (Intel Xeon).", "r²SCAN+rVV10 single point of a slab in our DFT code, 2 runs (48 to 147 atoms): 87 to 368 s each on 16 vCPUs (Intel Xeon)."]}